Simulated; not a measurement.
{"formula": "Sc4Rh3Pd", "space_group": "P4/mmm", "property": "plasma frequency and Fermi velocity", "method": {"name": "r²SCAN", "program": "The DFT code and BoltzTraP2 26.3.1", "known_error": "In our tests on 28 metals, its plasma frequencies missed the measured ones by 13% in the median and were mostly too high, most of all in the magnets Fe and FeSn, at 1.7 and 2.6 times the measured."}, "notes": ["BoltzTraP2 interpolated the bands from 2436 irreducible k-points. The sums over the Fermi surface are at 300 K, without spin–orbit coupling. The plasma frequency is Drude's, unscreened. All electrons are taken to have one mean free path λ, which isn't calculated. Correlations that make electrons heavier are left out."], "values": {"plasma_frequency_eV": 4.63, "rms_fermi_velocity_1e5_m_per_s": 5.99, "resistivity_times_mean_free_path_1e-16_ohm_m2": 14.6, "lowest_plasma_frequency_eV": 3.65, "highest_plasma_frequency_eV": 6.14, "resistivity_times_mean_free_path_along_best_axis_1e-16_ohm_m2": 9.28, "resistivity_times_mean_free_path_along_worst_axis_1e-16_ohm_m2": 20.5}, "structure": {"cell": {"a": 3.204, "c": 13.147}, "sites": [["Sc", "2g", 0, 0, 0.1232], ["Sc", "2g", 0, 0, 0.3696], ["Rh", "1c", 0.5, 0.5, 0], ["Rh", "2h", 0.5, 0.5, 0.2483], ["Pd", "1d", 0.5, 0.5, 0.5]], "relaxed_in": "r²SCAN", "starting_structure": "a guess, made by putting other elements into another crystal's structure, and relaxing or resizing it with learned potentials"}, "ground_state": {"method": "r²SCAN", "program": "dft", "energy_above_hull_meV_per_atom": 6, "magnetic_order": "none"}, "notes_on_the_results": {"notes": ["The plasma frequency is 3.65 eV in the ab plane and 6.14 along c, with a root mean square of 4.63. On their own k-mesh, these sums have 0.39 states per eV and atom at the Fermi level.", "The resistivity times λ is 20.5 × 10⁻¹⁶ Ω m² in the ab plane and 9.28 along c, with a harmonic mean of 14.6."]}, "run_times": {"this_property": ["r²SCAN single point with band energies, 2 runs (8 atoms, 324 k-points): 16 s (bands at 72 k-points) and 18 s (bands at 162 k-points) on 4 vCPUs (AMD EPYC).", "r²SCAN single point with band energies, 8 runs (8 atoms, 324 k-points): from 8 s (bands at 363 k-points) to 19 s (bands at 1,218 k-points) on 16 vCPUs (AMD EPYC), summing to 1.7 min.", "BoltzTraP2, band interpolation and Boltzmann transport, 5 runs (8 atoms): from 8 s (8 bands, 72 irreducible k-points) to 70 s (8 bands, 2,436 irreducible k-points) on 4 vCPUs (AMD EPYC), summing to 2.0 min.", "Together these used 38 vCPU-minutes."]}}